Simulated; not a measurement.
{"series": "O replaced by 2 Br, on bare monoclinic WO₃(001)", "what_changes": "the coverage", "about": "These values are gathered from the members' own records, and the series may have further members that aren't given here. A pair of members is compared in the methods that have both. The methods disagree on it if two put it in opposite orders, each by more than any stated margin, and it's otherwise too close to tell if one is within that margin. Signs are counted likewise. A percentage is null where the mean size is within the margin. Agreement between methods doesn't show that they're right.", "quantities": [{"quantity": "the mean energy of O(surface) + 2 HBr(g) → 2 Br(surface) + H₂O(g), in eV", "methods_and_checks": ["r²SCAN+rVV10, on the lowest structures that a search on learned potentials and DFT's relaxations found. A mean or a change counts from the starting surface. RPBE, rev-vdW-DF2 and HSE06 are single points on the r²SCAN+rVV10 structures and lattice, and of those only rev-vdW-DF2 has dispersion. The cell keeps the untreated lattice, so a modified layer can be strained. Energies have no zero-point, thermal or spin–orbit terms, and none is a barrier. These values haven't been checked against measurements."], "members": [{"member": "0.9 per nm², or 1/2 for each (1×1) cell of the unreconstructed face", "note": "The added atoms lie on the surface, and break none of its back bonds.", "r²SCAN+rVV10": -0.55, "RPBE": 0.53, "rev-vdW-DF2": -0.39, "HSE06": 0.04}, {"member": "1.8 per nm², or 1 for each (1×1) cell of the unreconstructed face", "note": "The added atoms lie on the surface, and break none of its back bonds.", "r²SCAN+rVV10": -0.77, "RPBE": 0.33, "rev-vdW-DF2": -0.62, "HSE06": -0.18}, {"member": "2.8 per nm², or 3/2 for each (1×1) cell of the unreconstructed face", "note": "The added atoms lie on the surface, and break none of its back bonds. Its own record lists a doubt.", "r²SCAN+rVV10": -0.78, "RPBE": 0.35, "rev-vdW-DF2": -0.64, "HSE06": -0.18}, {"member": "3.7 per nm², or 2 for each (1×1) cell of the unreconstructed face", "note": "The added atoms lie on the surface, and break none of its back bonds.", "r²SCAN+rVV10": -0.89, "RPBE": 0.28, "rev-vdW-DF2": -0.76, "HSE06": -0.28}, {"member": "5.5 per nm², or 3 for each (1×1) cell of the unreconstructed face", "note": "Back bonds broken in the cell, besides those of the atoms that were exchanged: 8. Added atoms that lie beneath a neighbour: 2. Atoms other than H, N, O, S and halogens that lie over 1.2 Å from the starting places that they best match: 8 W (up to 3.2 Å; 4 lifted by over 1.5 Å, and at most 2.9). With so many moved, another matching of the atoms could give far fewer broken and new bonds. New bonds among the surface's own atoms: 8 W–O. Its own record lists a doubt.", "r²SCAN+rVV10": -0.27, "RPBE": 0.37, "rev-vdW-DF2": -0.24, "HSE06": 0.1}], "agreement": {"margin": 0.03, "all methods": {"on_each_member's_sign": {"agree": 0, "disagree": 5}, "on_each_pair's_order": {"agree": 7, "disagree": 1, "too_close_to_tell": 2}}, "RPBE against r²SCAN+rVV10": {"on_each_member's_sign": {"agree": 0, "disagree": 5}, "on_each_pair's_order": {"agree": 7, "disagree": 1, "too_close_to_tell": 2}, "mean_difference": 1.02, "mean_absolute_difference_as_percent_of_the_mean_size": 157.1, "mean_absolute_difference_in_changes_between_members_as_percent_of_their_mean_size": 75.5}, "rev-vdW-DF2 against r²SCAN+rVV10": {"on_each_member's_sign": {"agree": 5, "disagree": 0}, "on_each_pair's_order": {"agree": 9, "disagree": 0, "too_close_to_tell": 1}, "mean_difference": 0.122, "mean_absolute_difference_as_percent_of_the_mean_size": 18.7, "mean_absolute_difference_in_changes_between_members_as_percent_of_their_mean_size": 19.0}, "HSE06 against r²SCAN+rVV10": {"on_each_member's_sign": {"agree": 3, "disagree": 2}, "on_each_pair's_order": {"agree": 9, "disagree": 0, "too_close_to_tell": 1}, "mean_difference": 0.552, "mean_absolute_difference_as_percent_of_the_mean_size": 84.7, "mean_absolute_difference_in_changes_between_members_as_percent_of_their_mean_size": 33.3}}}, {"quantity": "the rise of the vacuum level over the slab's inside, in eV", "methods_and_checks": [{"for": ["0.9 per nm², or 1/2 for each (1×1) cell of the unreconstructed face", "1.8 per nm², or 1 for each (1×1) cell of the unreconstructed face", "2.8 per nm², or 3/2 for each (1×1) cell of the unreconstructed face", "3.7 per nm², or 2 for each (1×1) cell of the unreconstructed face"], "about": "r²SCAN+rVV10, on the lowest structures that a search on learned potentials and DFT's relaxations found. A mean or a change counts from the starting surface. RPBE, rev-vdW-DF2 and HSE06 are single points on the r²SCAN+rVV10 structures and lattice, and of those only rev-vdW-DF2 has dispersion. The cell keeps the untreated lattice, so a modified layer can be strained. Energies have no zero-point, thermal or spin–orbit terms, and none is a barrier. These values haven't been checked against measurements."}, {"for": ["5.5 per nm², or 3 for each (1×1) cell of the unreconstructed face"], "about": "r²SCAN+rVV10, on the lowest structures that a search on learned potentials and DFT's relaxations found. A mean or a change counts from the starting surface. RPBE, rev-vdW-DF2 and HSE06 are single points on the r²SCAN+rVV10 structures and lattice, and of those only rev-vdW-DF2 has dispersion. The cell keeps the untreated lattice, so a modified layer can be strained. Energies have no zero-point, thermal or spin–orbit terms, and none is a barrier. These values haven't been checked against measurements. A rebuilt layer's shift of levels depends on the structure that its search ended in, which all the methods share. In 76 such layers a second search moved it by a mean 22% (0.24 eV) in r²SCAN+rVV10, and by up to 2 eV, with a change of sign. It moved 78 plain overlayers' shifts by a mean 4%, and seven of those by 0.05 to 0.5 eV."}], "members": [{"member": "0.9 per nm², or 1/2 for each (1×1) cell of the unreconstructed face", "r²SCAN+rVV10": 0.22, "RPBE": 0.19, "rev-vdW-DF2": 0.1, "HSE06": 0.23}, {"member": "1.8 per nm², or 1 for each (1×1) cell of the unreconstructed face", "r²SCAN+rVV10": 0.21, "RPBE": 0.19, "rev-vdW-DF2": 0.1, "HSE06": 0.23}, {"member": "2.8 per nm², or 3/2 for each (1×1) cell of the unreconstructed face", "note": "Its own record lists a doubt.", "r²SCAN+rVV10": 0.16, "RPBE": 0.05, "rev-vdW-DF2": -0.08, "HSE06": 0.2}, {"member": "3.7 per nm², or 2 for each (1×1) cell of the unreconstructed face", "r²SCAN+rVV10": 0.04, "RPBE": 0.0, "rev-vdW-DF2": -0.13, "HSE06": 0.09}, {"member": "5.5 per nm², or 3 for each (1×1) cell of the unreconstructed face", "note": "Its own record lists a doubt.", "r²SCAN+rVV10": 0.09, "RPBE": -0.03, "rev-vdW-DF2": -0.18, "HSE06": 0.12}], "agreement": {"margin": 0.03, "all methods": {"on_each_member's_sign": {"agree": 2, "disagree": 3}, "on_each_pair's_order": {"agree": 6, "disagree": 1, "too_close_to_tell": 3}}, "RPBE against r²SCAN+rVV10": {"on_each_member's_sign": {"agree": 3, "disagree": 0, "too_close_to_tell": 2}, "on_each_pair's_order": {"agree": 8, "disagree": 0, "too_close_to_tell": 2}, "mean_difference": -0.064, "mean_absolute_difference_as_percent_of_the_mean_size": 44.4, "mean_absolute_difference_in_changes_between_members_as_percent_of_their_mean_size": 58.3}, "rev-vdW-DF2 against r²SCAN+rVV10": {"on_each_member's_sign": {"agree": 2, "disagree": 3}, "on_each_pair's_order": {"agree": 8, "disagree": 1, "too_close_to_tell": 1}, "mean_difference": -0.182, "mean_absolute_difference_as_percent_of_the_mean_size": 126.4, "mean_absolute_difference_in_changes_between_members_as_percent_of_their_mean_size": 91.7}, "HSE06 against r²SCAN+rVV10": {"on_each_member's_sign": {"agree": 5, "disagree": 0}, "on_each_pair's_order": {"agree": 6, "disagree": 0, "too_close_to_tell": 4}, "mean_difference": 0.03, "mean_absolute_difference_as_percent_of_the_mean_size": 20.8, "mean_absolute_difference_in_changes_between_members_as_percent_of_their_mean_size": 20.8}}}, {"quantity": "the energy to take off WO₂Br₂(g), in eV", "methods_and_checks": ["r²SCAN+rVV10. Each value is one local removal from the lowest structure that a search found, with ligands from within 5 Å. What stays behind was only relaxed, so a value is an upper bound, and can jump by several eV between members with the atom that was within reach and how well its hole heals. All the methods share those structures, so their agreement doesn't make such a jump a trend in etching. None has been checked against a measurement. RPBE, rev-vdW-DF2 and HSE06 are single points on the r²SCAN+rVV10 structures and lattice, and of those only rev-vdW-DF2 has dispersion. The cell keeps the untreated lattice, so a modified layer can be strained. Energies have no zero-point, thermal or spin–orbit terms, and none is a barrier."], "members": [{"member": "0.9 per nm², or 1/2 for each (1×1) cell of the unreconstructed face", "note": "Bonds cut: 5 W–O and 1 W–Br. It had 3 of its 4 ligands, and took 1 from other atoms.", "r²SCAN+rVV10": 4.17, "RPBE": 0.89, "rev-vdW-DF2": 3.52, "HSE06": 2.56}, {"member": "1.8 per nm², or 1 for each (1×1) cell of the unreconstructed face", "note": "Bonds cut: 5 W–O and 1 W–Br. It had 3 of its 4 ligands, and took 1 from other atoms.", "r²SCAN+rVV10": 3.7, "RPBE": 0.44, "rev-vdW-DF2": 3.16, "HSE06": 2.05}, {"member": "2.8 per nm², or 3/2 for each (1×1) cell of the unreconstructed face", "note": "Bonds cut: 5 W–O and 1 W–Br. It had 3 of its 4 ligands, and took 1 from other atoms. Its own record lists a doubt.", "r²SCAN+rVV10": 3.7, "RPBE": 0.45, "rev-vdW-DF2": 3.21, "HSE06": 2.04}, {"member": "3.7 per nm², or 2 for each (1×1) cell of the unreconstructed face", "note": "Bonds cut: 5 W–O and 1 W–Br. It had 3 of its 4 ligands, and took 1 from other atoms.", "r²SCAN+rVV10": 4.05, "RPBE": 0.54, "rev-vdW-DF2": 3.54, "HSE06": 2.41}, {"member": "5.5 per nm², or 3 for each (1×1) cell of the unreconstructed face", "note": "Bonds cut: 4 W–O. It had 4 of its 4 ligands already. Its own record lists a doubt.", "r²SCAN+rVV10": 1.85, "RPBE": -0.91, "rev-vdW-DF2": 1.58, "HSE06": 0.43}], "agreement": {"margin": 0.03, "all methods": {"on_each_member's_sign": {"agree": 4, "disagree": 1}, "on_each_pair's_order": {"agree": 8, "disagree": 0, "too_close_to_tell": 2}}, "RPBE against r²SCAN+rVV10": {"on_each_member's_sign": {"agree": 4, "disagree": 1}, "on_each_pair's_order": {"agree": 9, "disagree": 0, "too_close_to_tell": 1}, "mean_difference": -3.21, "mean_absolute_difference_as_percent_of_the_mean_size": 91.9, "mean_absolute_difference_in_changes_between_members_as_percent_of_their_mean_size": 30.7}, "rev-vdW-DF2 against r²SCAN+rVV10": {"on_each_member's_sign": {"agree": 5, "disagree": 0}, "on_each_pair's_order": {"agree": 8, "disagree": 0, "too_close_to_tell": 2}, "mean_difference": -0.492, "mean_absolute_difference_as_percent_of_the_mean_size": 14.1, "mean_absolute_difference_in_changes_between_members_as_percent_of_their_mean_size": 16.2}, "HSE06 against r²SCAN+rVV10": {"on_each_member's_sign": {"agree": 5, "disagree": 0}, "on_each_pair's_order": {"agree": 9, "disagree": 0, "too_close_to_tell": 1}, "mean_difference": -1.6, "mean_absolute_difference_as_percent_of_the_mean_size": 45.7, "mean_absolute_difference_in_changes_between_members_as_percent_of_their_mean_size": 10.4}}}]}